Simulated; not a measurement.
{"formula": "Ra2CdMoO6", "space_group": "Fm-3m", "property": "band gap", "method": {"name": "HSE06, without phonons or spin–orbit coupling, but for the values that name the coupling", "program": "dft", "known_error": "In our tests on 25 oxides of early transition metals to which it gave 2 to 4 eV, HSE06 missed the measured gap, mostly an edge of absorption, by 0.4 eV on average, and was usually too wide."}, "notes": ["HSE06's band edges were sought on its k-mesh, at points where the ground state's bands lie at or near their edges, and where its own levels pointed to a narrower gap. So a place that symmetry doesn't fix is usually taken from those bands, and is only rough.", "The change that spin–orbit coupling makes to the gap is from HSE06 made self-consistent with it.", "Coordinates of k are in the reciprocal axes of the conventional cell.", "The remaining notes are on the crystal's structure and ground state.", "Nearly all the compounds of Ra from which the hull is built are copies of like elements' compounds, so a missing competing phase is likelier than usual."], "values": {"band_gap_eV": 3.69, "gap_type": "indirect", "valence_top_at": "near k = (0.45, 0.45, 0.04)", "conduction_bottom_at": "X", "least_direct_gap_eV": 3.84, "least_direct_gap_at": "X", "band_gap_with_spin_orbit_eV": 3.64, "least_direct_gap_with_spin_orbit_eV": 3.84}, "structure": {"cell": {"a": 8.444}, "sites": [["Ra", "8c", 0.25, 0.25, 0.25], ["Cd", "4a", 0, 0, 0], ["Mo", "4b", 0.5, 0.5, 0.5], ["O", "24e", 0.272, 0, 0]], "relaxed_in": "r²SCAN", "starting_structure": "a guess, made by putting other elements into another crystal's structure, with its cell estimated from like compounds, by learned potentials and a fit to DFT's volumes"}, "ground_state": {"method": "r²SCAN", "program": "dft", "energy_above_hull_meV_per_atom": 0, "band_gap_eV": 2.72, "band_gap_with_spin_orbit_eV": 2.69, "magnetic_order": "none"}, "run_times": {"this_property": ["HSE06 single point with band energies, 2 runs (10 atoms): 10 s (3×3×3 k-mesh, bands at 3 k-points) and 18 s (4×4×4 k-mesh, bands at 2 k-points) on 16 vCPUs (Intel Xeon).", "HSE06+SOC single point with band energies (10 atoms, 3×3×3 k-mesh, bands at 3 k-points): 8.0 min on 32 vCPUs (Intel Xeon).", "Together these used 4.4 vCPU-hours."]}}